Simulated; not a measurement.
{"material": "amorphous Si₄₁Al₃₃Y₂₆ oxide", "family": "silicate, aluminate and oxynitride glasses", "design": {"Al": 33, "Mg": 0, "Sr": 0, "La": 0, "Y": 26, "Sc": 0, "Ta": 0, "Ti": 0, "nitrogen": 0}, "nominal_atomic_percent": {"Si": 15.16, "Al": 12.2, "Y": 9.61, "O": 63.03}, "method": "One small cell of this glass, which a learned potential quenched from the melt. r²SCAN in the DFT code relaxed the atoms without spin, in a cell whose volume the potential had set, and HSE06 was run on the result. A gap lies between a cell's highest filled and lowest empty levels at Γ, so tail and defect states count. The formation energy is from the elements' crystals and O₂ and N₂ molecules, with no correction. The quench is many orders of magnitude faster than any real melt's, and the glass has no hydrogen or pores, so a deposited film may be denser or lighter. This composition may crystallise or unmix when it is really melted.", "check_against_measurements": "None of these values has been checked against measurements.", "atoms_in_the_cell": {"Al": 10, "O": 51, "Si": 12, "Y": 8}, "shows_crystalline_order": false, "formation_energy_ev_per_atom": -3.218, "r2scan_gap_ev": 4.228, "hse06_gap_ev": 5.33, "relaxation": {"converged": true, "steps": 7, "energy_change_ev": -0.109, "largest_force_left_ev_per_angstrom": 0.034}, "structure_from_the_learned_potential": {"cubic_cell_side_angstrom": 10.247, "positions_angstrom": {"Al": [[8.195, 9.022, 0.304], [9.666, 3.009, 5.341], [3.839, 1.603, 4.503], [1.055, 6.222, 2.125], [9.733, 6.17, 10.168], [3.587, 8.686, 7.696], [6.099, 5.053, 3.515], [5.174, 8.083, 0.011], [6.443, 9.336, 7.839], [4.139, 1.419, 7.473]], "O": [[5.758, 1.015, 1.563], [1.791, 0.384, 0.578], [6.122, 5.31, 8.209], [4.259, 9.057, 1.149], [1.977, 9.238, 8.024], [8.003, 5.505, 9.905], [7.901, 2.938, 5.904], [1.375, 6.357, 0.376], [8.685, 5.91, 5.925], [0.204, 3.785, 6.743], [9.794, 4.149, 4.007], [1.816, 8.95, 4.791], [0.187, 9.782, 2.787], [3.466, 5.638, 4.716], [2.578, 4.86, 7.872], [4.814, 10.023, 7.8], [4.022, 7.667, 6.36], [3.103, 1.813, 8.809], [7.389, 8.514, 1.791], [9.753, 0.741, 7.757], [5.742, 3.917, 0.151], [10.193, 5.46, 8.582], [9.314, 2.732, 1.879], [6.653, 8.847, 9.541], [7.434, 4.323, 2.629], [2.86, 3.009, 4.085], [5.573, 1.918, 4.579], [1.929, 7.766, 2.522], [0.031, 7.168, 3.969], [8.234, 2.705, 9.039], [5.482, 6.396, 0.418], [9.55, 8.403, 6.144], [5.394, 9.241, 3.397], [7.496, 10.199, 6.702], [3.835, 7.765, 9.164], [3.179, 1.042, 6.034], [8.624, 0.503, 0.001], [0.283, 1.596, 4.795], [5.922, 4.462, 5.21], [5.355, 2.655, 7.047], [3.48, 0.591, 3.079], [9.572, 7.966, 10.217], [1.017, 6.298, 6.311], [0.5, 2.232, 9.584], [2.176, 4.985, 2.514], [4.615, 4.504, 2.67], [6.899, 7.866, 6.897], [9.715, 5.459, 1.72], [7.731, 8.685, 4.404], [2.462, 2.846, 0.911], [6.021, 6.823, 3.532]], "Si": [[9.913, 6.854, 5.59], [2.017, 1.775, 9.997], [6.384, 5.314, 9.83], [0.868, 8.574, 3.537], [6.257, 2.883, 5.678], [9.071, 4.187, 2.585], [3.254, 4.484, 3.609], [7.921, 8.785, 6.008], [1.036, 5.049, 7.411], [6.741, 8.269, 3.222], [4.726, 10.225, 2.19], [9.354, 1.503, 9.089]], "Y": [[3.524, 4.663, 0.58], [3.699, 7.834, 4.265], [8.269, 4.589, 7.65], [1.768, 8.544, 10.154], [4.418, 5.533, 6.812], [1.002, 0.146, 6.383], [1.002, 1.569, 2.631], [7.238, 2.385, 0.861]]}}, "structure_relaxed_by_dft": {"cubic_cell_side_angstrom": 10.247, "positions_angstrom": {"Al": [[8.209, 9.018, 0.323], [9.662, 3.011, 5.335], [3.869, 1.611, 4.486], [1.086, 6.174, 2.078], [9.733, 6.149, 10.152], [3.604, 8.694, 7.682], [6.123, 5.086, 3.527], [5.178, 8.097, 0.008], [6.465, 9.36, 7.851], [4.136, 1.408, 7.443]], "O": [[5.769, 1.005, 1.544], [1.78, 0.369, 0.555], [6.089, 5.328, 8.226], [4.261, 9.061, 1.155], [1.976, 9.193, 7.983], [7.991, 5.497, 9.902], [7.89, 2.95, 5.898], [1.41, 6.313, 0.342], [8.647, 5.92, 5.946], [0.182, 3.774, 6.75], [9.801, 4.165, 4.014], [1.791, 8.952, 4.762], [0.135, 9.725, 2.773], [3.452, 5.691, 4.706], [2.571, 4.863, 7.838], [4.83, 10.027, 7.811], [4.031, 7.684, 6.335], [3.017, 1.767, 8.723], [7.416, 8.497, 1.816], [9.852, 0.765, 7.828], [5.745, 3.927, 0.151], [10.177, 5.444, 8.566], [9.282, 2.734, 1.903], [6.668, 8.863, 9.554], [7.441, 4.349, 2.629], [2.919, 3.054, 4.167], [5.606, 1.918, 4.55], [1.885, 7.72, 2.525], [10.216, 7.174, 3.996], [8.236, 2.682, 9.064], [5.485, 6.411, 0.428], [9.535, 8.408, 6.184], [5.403, 9.268, 3.411], [7.535, 10.22, 6.744], [3.855, 7.772, 9.145], [3.211, 0.983, 5.993], [8.657, 0.494, 0.038], [0.262, 1.589, 4.764], [5.899, 4.464, 5.208], [5.345, 2.656, 7.025], [3.485, 0.606, 3.059], [9.583, 7.947, 10.212], [0.99, 6.29, 6.307], [0.49, 2.27, 9.695], [2.206, 4.945, 2.502], [4.641, 4.534, 2.687], [6.868, 7.897, 6.91], [9.732, 5.445, 1.712], [7.73, 8.723, 4.438], [2.551, 2.813, 0.87], [6.029, 6.851, 3.547]], "Si": [[9.876, 6.855, 5.611], [2.02, 1.764, 9.984], [6.374, 5.332, 9.836], [0.833, 8.528, 3.529], [6.254, 2.883, 5.666], [9.068, 4.194, 2.602], [3.287, 4.506, 3.626], [7.913, 8.802, 6.045], [1.022, 5.039, 7.395], [6.751, 8.294, 3.247], [4.733, 10.234, 2.186], [9.383, 1.511, 9.138]], "Y": [[3.544, 4.648, 0.589], [3.694, 7.875, 4.259], [8.252, 4.574, 7.655], [1.738, 8.549, 10.08], [4.412, 5.546, 6.793], [0.994, 0.142, 6.376], [0.896, 1.493, 2.599], [7.235, 2.394, 0.858]]}}, "run_times": ["a learned potential's quench at 7 K/ps in LAMMPS, 4 melts to a run, 4 runs (403 atoms): 3,489 to 4,360 s each on 4 vCPUs (AMD EPYC).", "a learned potential's quench of 6 small cells in LAMMPS (81 atoms): 202 s on 4 vCPUs (AMD EPYC).", "r²SCAN relaxation, 6 runs (79 to 81 atoms): 24 to 53 s each on 16 vCPUs (Intel Xeon).", "r²SCAN single point, 6 runs (79 to 81 atoms): 8 to 12 s each on 16 vCPUs (Intel Xeon).", "HSE06 single point, 6 runs (79 to 81 atoms): 19 to 32 s each on 16 vCPUs (Intel Xeon)."]}